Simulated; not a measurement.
{"material": "C2/m As₂Te₃(100) on P4/nmm NdOBr(001)", "family": "junctions of semiconductors and insulators", "design": {"substrate": "NdOBr", "film": "As2Te3", "fit": 1}, "method": "One abrupt interface between two stoichiometric slabs in vacuum, at 0 K, with the film strained to the substrate. Indices are on the axes of each space group's standard setting. Each crystal was relaxed beforehand in r²SCAN+rVV10 in VASP. The learned potential PET-MAD ranked its faces and endings, and with D3 chose the arrangement, and but for magnetic metals and some other magnets set the film's thinning and inner displacements and each slab's far face, which DFT holds as they are. r²SCAN+rVV10 in our DFT code (PAW, 480 eV, dipole correction) relaxed up to 6 Å on each side of the interface, and the same atoms of each slab alone, for up to three pairs of endings. The values are those of the pair with the highest work of separation less the cost of its two cuts, which is the potential's less what the bare slabs gain in DFT. Band edges are those of the unstrained bulk crystals in HSE06, plus any spin–orbit shift from r²SCAN in VASP, lined up by the atoms' potentials in each slab's middle, and followed to the interface along any field there.", "check_against_measurements": {"summary": "The valence offsets were compared with published measurements on 103 pairs, whatever face was measured, and the conduction offsets on 40, many of them derived from measured gaps. They were 0.91 and 0.93 eV off (root mean square). Half of the valence offsets were within 0.38 eV, but 19 missed by over 1 eV, and the worst by 3.9 eV. Sorted afterwards, those with a face that is said to be made neutral by a partly filled plane, or with a warning of a field, did no better than predicting no change, and those with a gap of over 6 eV were about 1.2 eV off. The work and the dipole are unchecked. About a fifth of the library was added after this comparison: most of its magnets, ordered alloys and semimetals, every crystal of over 24 atoms, and those with Pr, Nd or a noble gas.", "properties": {"valence offset": {"bar": "missed, with a mean error in a change of 0.92 eV, against a bar of 0.35 and 1.76 for predicting no change", "least_change_taken_as_resolved": "0.95 eV"}, "conduction offset": {"bar": "missed, with a mean error in a change of 0.70 eV, against a bar of 0.35 and 1.42 for predicting no change", "least_change_taken_as_resolved": "0.95 eV"}}}, "known_limit": "Our DFT code often warns that a k-mesh, which is shifted off Γ, lacks the crystal's symmetry. For 107 bulk crystals with that warning, the HSE06 gaps were within 0.1 eV of VASP's. Its effect on the slabs is untested.", "warnings": ["Spin–orbit coupling may close or invert As₂Te₃'s gap, which these edges don't allow for, so they may be out by a few tenths of an eV.", "The 4f electrons of Nd are held in the core, as for a trivalent atom, by pslibrary's PAW files with an added f projector that was set by agreement with VASP.", "In real NdOBr, 4f levels can lie inside this gap, which may then be narrower by half an eV or more, and neither code has them.", "Nothing tests how far the two crystals would react in time, or whether this interface could be grown. Other faces, endings or oxygen contents can give very different values."], "substrate": {"formula": "NdOBr", "space_group": "P4/nmm", "lattice_lengths_A": [4.047, 4.047, 7.501], "face": "(001)", "cells_in_the_ending": 1, "outer_planes_before_relaxing": "Br, Nd at 1.5 Å, O₂ at 2.7 Å", "on_the_relaxed_bare_face": "each element's outermost atom lies at a depth of 0.0 Å for Br, 1.6 Å for Nd and 2.8 Å for O", "hse06_gap_eV": 5.5, "r2scan_rvv10_gap_without_spin_orbit_coupling_eV": 4.92, "spin_orbit_coupling_included": true, "bare_ionisation_energy_eV": 7.71, "bare_electron_affinity_eV": 2.22}, "film": {"formula": "As2Te3", "space_group": "C2/m", "lattice_lengths_A": [14.653, 4.022, 10.022], "face": "(100)", "cells_in_the_ending": 1, "outer_planes_before_relaxing": "Te, AsTe at 1.3 Å, AsTe at 2.6 Å", "on_the_relaxed_bare_face": "each element's outermost atom lies at a depth of 0.0 Å for Te and 1.2 Å for As", "note": "The lattice lengths are the unstrained crystal's, and the bare levels the strained film's.", "hse06_gap_eV": 0.67, "r2scan_rvv10_gap_without_spin_orbit_coupling_eV": 0.57, "spin_orbit_coupling_included": true, "bare_ionisation_energy_eV": 4.88, "bare_electron_affinity_eV": 4.21}, "fit": "2 cells of As₂Te₃(100) on 5 of NdOBr(001), with [010] along [100], in 81.9 Å² and 170 atoms; the film is strained by +0.9% and +0.6% in the plane and +0.0% along its normal", "values": {"valence_offset_eV": 2.75, "conduction_offset_eV": -2.08, "work_of_separation_J_per_m2": 0.2, "shortest_distance_across_A": 3.61, "interface_dipole_eV": -0.08, "alignment": "straddling (type I), with the lower conduction edge in As₂Te₃ and the higher valence edge in As₂Te₃"}, "standard_errors": {}, "definitions": {"valence_offset_eV": "The film's valence edge less the substrate's.", "conduction_offset_eV": "The film's conduction edge less the substrate's.", "work_of_separation_J_per_m2": "The energy to part the interface into two relaxed slabs, with the film still strained.", "shortest_distance_across_A": "The shortest distance between an atom of the substrate and one of the film.", "interface_dipole_eV": "How far joining raises the film's levels against the substrate's, from where a common vacuum level puts them."}, "search": ["the learned potential PET-MAD, with D3's dispersion, relaxed 32 placings, and has a work of separation of 0.21 J/m² for this one", "NdOBr ends, before relaxing and in one cell of its face, in Br, Nd at 1.5 Å, O₂ at 2.7 Å", "As₂Te₃ ends, before relaxing and in one cell of its face, in Te, AsTe at 1.3 Å, AsTe at 2.6 Å", "the potential has no spin, and was given La in place of Nd"], "other_endings": [], "bonding": "shortest distance across 3.61 Å (Te–Br, the film's atom first); contacts within 1.17 times their covalent radii and 0.7 Å of both atoms' shortest: none", "structure": {"cell_A": [[4.047, 0.0, 0.0], [0.0, 20.234, 0.0], [0.0, 0.0, 64.8]], "symbols": "Br Nd O O Nd Br Br Nd O O Nd Br Br Nd O O Nd Br Br Nd O O Nd Br Br Nd O O Nd Br Br Nd O O Nd Br Br Nd O O Nd Br Br Nd O O Nd Br Br Nd O O Nd Br Br Nd O O Nd Br Br Nd O O Nd Br Br Nd O O Nd Br Br Nd O O Nd Br Br Nd O O Nd Br Br Nd O O Nd Br Te As Te As Te Te As Te As Te Te As Te As Te Te As Te As Te Te As Te As Te Te As Te As Te Te As Te As Te Te As Te As Te Te As Te As Te Te As Te As Te Te As Te As Te Te As Te As Te Te As Te As Te Te As Te As Te Te As Te As Te Te As Te As Te", "substrate_atoms": 90, "positions_from_the_learned_potential_A": [[2.02, 0.0, 6.56], [0.0, 2.02, 8.19], [0.0, 0.0, 9.43], [2.03, 2.02, 9.42], [2.02, 0.0, 10.67], [0.0, 2.02, 12.2], [2.02, 0.0, 14.31], [0.0, 2.02, 15.83], [0.0, 0.0, 17.01], [2.02, 2.02, 17.01], [2.02, 0.0, 18.19], [0.0, 2.02, 19.7], [2.02, 0.0, 21.81], [0.0, 2.03, 23.35], [0.0, 20.23, 24.55], [2.03, 2.03, 24.59], [2.03, 20.2, 25.77], [0.0, 1.89, 27.38], [2.02, 4.05, 6.56], [0.0, 6.07, 8.19], [0.0, 4.05, 9.43], [2.03, 6.07, 9.42], [2.02, 4.05, 10.67], [0.0, 6.07, 12.2], [2.02, 4.05, 14.31], [0.0, 6.07, 15.83], [0.0, 4.05, 17.01], [2.02, 6.07, 17.01], [2.02, 4.05, 18.19], [0.0, 6.07, 19.7], [2.02, 4.05, 21.81], [0.0, 6.06, 23.37], [0.0, 4.05, 24.63], [2.03, 6.06, 24.62], [2.03, 4.04, 25.86], [4.05, 6.09, 27.52], [2.02, 8.1, 6.56], [0.0, 10.12, 8.19], [0.0, 8.1, 9.43], [2.03, 10.12, 9.42], [2.02, 8.1, 10.67], [0.0, 10.12, 12.2], [2.02, 8.09, 14.31], [0.0, 10.12, 15.83], [0.0, 8.09, 17.01], [2.02, 10.12, 17.01], [2.02, 8.09, 18.19], [0.0, 10.12, 19.7], [2.02, 8.09, 21.81], [0.0, 10.11, 23.35], [0.0, 8.09, 24.61], [2.03, 10.12, 24.61], [2.02, 8.1, 25.84], [4.05, 10.13, 27.48], [2.02, 12.14, 6.56], [0.0, 14.16, 8.19], [0.0, 12.14, 9.43], [2.03, 14.17, 9.42], [2.02, 12.14, 10.67], [0.0, 14.16, 12.2], [2.02, 12.14, 14.31], [0.0, 14.16, 15.83], [0.0, 12.14, 17.01], [2.02, 14.16, 17.01], [2.02, 12.14, 18.19], [0.0, 14.16, 19.7], [2.02, 12.14, 21.81], [0.0, 14.16, 23.32], [0.0, 12.14, 24.6], [2.03, 14.16, 24.56], [2.03, 12.16, 25.82], [0.0, 14.28, 27.35], [2.02, 16.19, 6.56], [0.0, 18.21, 8.19], [0.0, 16.19, 9.43], [2.03, 18.21, 9.42], [2.02, 16.19, 10.67], [0.0, 18.21, 12.2], [2.02, 16.19, 14.31], [0.0, 18.21, 15.83], [0.0, 16.19, 17.01], [2.02, 18.21, 17.01], [2.02, 16.19, 18.19], [0.0, 18.21, 19.7], [2.02, 16.19, 21.81], [0.0, 18.21, 23.28], [0.0, 16.2, 24.54], [2.03, 18.21, 24.54], [2.03, 16.21, 25.76], [4.05, 18.19, 27.46], [2.03, 5.05, 58.24], [0.02, 3.68, 57.05], [0.01, 8.35, 56.83], [2.03, 6.7, 55.69], [2.04, 1.32, 55.44], [0.01, 4.81, 54.69], [0.01, 9.61, 54.39], [2.04, 7.95, 53.26], [2.04, 2.56, 53.12], [0.01, 1.22, 51.9], [0.02, 5.5, 50.92], [2.04, 4.16, 49.7], [2.04, 8.9, 49.52], [0.01, 7.24, 48.42], [0.01, 1.94, 48.16], [2.03, 5.36, 47.37], [2.04, 10.19, 47.1], [0.01, 8.53, 45.99], [0.01, 3.16, 45.82], [2.04, 1.82, 44.6], [2.04, 6.1, 43.62], [0.02, 4.76, 42.4], [0.01, 9.5, 42.22], [2.04, 7.84, 41.12], [2.04, 2.54, 40.86], [0.01, 5.96, 40.07], [0.01, 0.67, 39.8], [2.04, 9.13, 38.69], [2.04, 3.75, 38.52], [0.01, 2.41, 37.3], [0.02, 6.7, 36.32], [2.04, 5.34, 35.1], [2.04, 10.06, 35.05], [0.01, 8.44, 33.9], [0.02, 3.19, 33.55], [2.04, 6.64, 32.82], [2.04, 1.31, 32.51], [0.01, 9.64, 31.44], [0.01, 4.45, 31.23], [2.03, 3.14, 30.01], [2.03, 15.17, 58.24], [0.02, 13.8, 57.05], [0.01, 18.47, 56.83], [2.03, 16.82, 55.69], [2.04, 11.44, 55.44], [0.01, 14.93, 54.69], [0.01, 19.72, 54.39], [2.04, 18.07, 53.26], [2.04, 12.68, 53.12], [0.01, 11.34, 51.9], [0.02, 15.62, 50.92], [2.04, 14.28, 49.7], [2.04, 19.02, 49.52], [0.01, 17.36, 48.42], [0.01, 12.06, 48.16], [2.03, 15.48, 47.37], [2.04, 0.07, 47.1], [0.01, 18.65, 45.99], [0.01, 13.27, 45.82], [2.04, 11.93, 44.6], [2.04, 16.22, 43.62], [0.02, 14.88, 42.4], [0.01, 19.62, 42.22], [2.04, 17.96, 41.12], [2.04, 12.66, 40.86], [0.01, 16.08, 40.07], [0.01, 10.79, 39.8], [2.04, 19.25, 38.69], [2.04, 13.87, 38.52], [0.01, 12.53, 37.3], [0.02, 16.82, 36.32], [2.04, 15.51, 35.05], [2.04, 0.01, 34.89], [0.01, 18.59, 33.74], [0.01, 13.21, 33.49], [2.04, 16.73, 32.72], [2.03, 11.27, 32.57], [0.01, 19.89, 31.35], [0.01, 14.2, 31.07], [2.03, 12.72, 30.04]], "relaxed_positions_A": [[2.02, 0.0, 6.56], [0.0, 2.02, 8.19], [0.0, 0.0, 9.43], [2.03, 2.02, 9.42], [2.02, 0.0, 10.67], [0.0, 2.02, 12.2], [2.02, 0.0, 14.31], [0.0, 2.02, 15.83], [0.0, 0.0, 17.01], [2.02, 2.02, 17.01], [2.02, 0.0, 18.19], [0.0, 2.02, 19.7], [2.02, 0.0, 21.81], [0.0, 2.03, 23.35], [0.0, 20.23, 24.49], [2.02, 2.03, 24.53], [2.02, 20.21, 25.66], [0.0, 1.9, 27.25], [2.02, 4.05, 6.56], [0.0, 6.07, 8.19], [0.0, 4.05, 9.43], [2.03, 6.07, 9.42], [2.02, 4.05, 10.67], [0.0, 6.07, 12.2], [2.02, 4.05, 14.31], [0.0, 6.07, 15.83], [0.0, 4.05, 17.01], [2.02, 6.07, 17.01], [2.02, 4.05, 18.19], [0.0, 6.07, 19.7], [2.02, 4.05, 21.81], [0.0, 6.07, 23.37], [0.0, 4.05, 24.56], [2.02, 6.07, 24.56], [2.02, 4.04, 25.74], [4.05, 6.08, 27.37], [2.02, 8.1, 6.56], [0.0, 10.12, 8.19], [0.0, 8.1, 9.43], [2.03, 10.12, 9.42], [2.02, 8.1, 10.67], [0.0, 10.12, 12.2], [2.02, 8.09, 14.31], [0.0, 10.12, 15.83], [0.0, 8.09, 17.01], [2.02, 10.12, 17.01], [2.02, 8.09, 18.19], [0.0, 10.12, 19.7], [2.02, 8.09, 21.81], [0.0, 10.12, 23.36], [0.0, 8.09, 24.55], [2.02, 10.12, 24.54], [2.02, 8.1, 25.73], [4.05, 10.14, 27.34], [2.02, 12.14, 6.56], [0.0, 14.16, 8.19], [0.0, 12.14, 9.43], [2.03, 14.17, 9.42], [2.02, 12.14, 10.67], [0.0, 14.16, 12.2], [2.02, 12.14, 14.31], [0.0, 14.16, 15.83], [0.0, 12.14, 17.01], [2.02, 14.16, 17.01], [2.02, 12.14, 18.19], [0.0, 14.16, 19.7], [2.02, 12.14, 21.81], [0.0, 14.16, 23.33], [0.0, 12.14, 24.54], [2.02, 14.16, 24.5], [2.02, 12.15, 25.71], [0.0, 14.27, 27.23], [2.02, 16.19, 6.56], [0.0, 18.21, 8.19], [0.0, 16.19, 9.43], [2.03, 18.21, 9.42], [2.02, 16.19, 10.67], [0.0, 18.21, 12.2], [2.02, 16.19, 14.31], [0.0, 18.21, 15.83], [0.0, 16.19, 17.01], [2.02, 18.21, 17.01], [2.02, 16.19, 18.19], [0.0, 18.21, 19.7], [2.02, 16.19, 21.81], [0.0, 18.21, 23.29], [0.0, 16.2, 24.48], [2.02, 18.21, 24.48], [2.02, 16.2, 25.65], [4.05, 18.2, 27.29], [2.03, 5.07, 58.19], [0.01, 3.7, 56.99], [0.01, 8.37, 56.77], [2.03, 6.72, 55.64], [2.03, 1.34, 55.38], [0.01, 4.84, 54.63], [0.01, 9.63, 54.33], [2.03, 7.97, 53.2], [2.03, 2.58, 53.07], [0.01, 1.24, 51.84], [0.01, 5.53, 50.87], [2.04, 4.19, 49.64], [2.03, 8.92, 49.47], [0.01, 7.27, 48.36], [0.01, 1.97, 48.1], [2.03, 5.39, 47.31], [2.03, 10.21, 47.04], [0.01, 8.56, 45.94], [0.01, 3.18, 45.77], [2.03, 1.84, 44.54], [2.04, 6.12, 43.57], [0.01, 4.78, 42.35], [0.01, 9.52, 42.17], [2.03, 7.86, 41.06], [2.03, 2.57, 40.8], [0.0, 5.99, 40.01], [0.01, 0.69, 39.74], [2.03, 9.16, 38.64], [2.03, 3.78, 38.47], [0.01, 2.44, 37.24], [0.01, 6.72, 36.27], [2.04, 5.34, 35.05], [2.03, 10.03, 34.99], [0.01, 8.41, 33.86], [0.01, 3.17, 33.53], [2.03, 6.64, 32.76], [2.03, 1.3, 32.48], [0.01, 9.68, 31.39], [0.01, 4.44, 31.23], [2.03, 3.12, 29.98], [2.03, 15.19, 58.19], [0.01, 13.82, 56.99], [0.01, 18.49, 56.77], [2.03, 16.84, 55.64], [2.03, 11.46, 55.38], [0.01, 14.95, 54.63], [0.01, 19.75, 54.33], [2.03, 18.09, 53.2], [2.03, 12.7, 53.07], [0.01, 11.36, 51.84], [0.01, 15.64, 50.87], [2.04, 14.3, 49.64], [2.03, 19.04, 49.47], [0.01, 17.38, 48.36], [0.01, 12.09, 48.1], [2.03, 15.51, 47.31], [2.03, 0.1, 47.04], [0.01, 18.67, 45.94], [0.01, 13.3, 45.77], [2.03, 11.96, 44.54], [2.04, 16.24, 43.57], [0.01, 14.9, 42.35], [0.01, 19.64, 42.17], [2.03, 17.98, 41.06], [2.03, 12.68, 40.8], [0.0, 16.1, 40.01], [0.01, 10.81, 39.74], [2.03, 19.27, 38.64], [2.03, 13.89, 38.47], [0.01, 12.56, 37.24], [0.01, 16.84, 36.27], [2.04, 15.5, 35.01], [2.03, -0.01, 34.85], [0.01, 18.56, 33.73], [0.01, 13.2, 33.47], [2.03, 16.74, 32.69], [2.03, 11.28, 32.55], [0.01, 19.9, 31.34], [0.01, 14.19, 31.06], [2.03, 12.7, 30.01]], "largest_force_eV_per_A": 0.036}, "run_times": ["structure search with the learned potential PET-MAD and D3 (170 atoms): 234 s on 16 vCPUs (AMD EPYC).", "r²SCAN+rVV10 potentials and edges of a bulk crystal in our DFT code, 2 runs (6 to 10 atoms): 6 to 9 s each on 16 vCPUs (AMD EPYC).", "HSE06 band edges of a bulk crystal in our DFT code (6 atoms): 27 s on 16 vCPUs (AMD EPYC).", "HSE06 band edges of a bulk crystal in our DFT code (10 atoms): 19 s on 16 vCPUs (AMD EPYC).", "r²SCAN+rVV10 relaxation of a slab in our DFT code, 3 runs (80 to 170 atoms): 103 to 1,634 s each on 16 vCPUs (AMD EPYC, Intel Xeon).", "r²SCAN+rVV10 single point of a slab in our DFT code, 3 runs (80 to 170 atoms): 137 to 865 s each on 16 vCPUs (Intel Xeon)."]}